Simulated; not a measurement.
{"series": "On oxides, SOBr₂ hands one Br to a metal atom, while the rest of it bonds to an O atom", "what_changes": "the surface", "about": "These values are gathered from the members' own records, and the series may have further members that aren't given here. A pair of members is compared in the methods that have both. The methods disagree on it if two put it in opposite orders, each by more than any stated margin, and it's otherwise too close to tell if one is within that margin. Signs are counted likewise. A percentage is null where the mean size is within the margin. Agreement between methods doesn't show that they're right.", "quantities": [{"quantity": "the barrier from the lowest earlier minimum on the surface to the saddle, in eV", "methods_and_checks": ["A model of a step in thermal atomic layer etching. Materials and reagents are varied systematically, so this pair needn't be a known or workable etch. A star marks what is bound to the surface. Each gas is the one written molecule, though some would condense or form dimers, as those of Al and Ga do strongly. Plane-wave PAW DFT on slabs in the DFT code, with no zero-point terms. A learned potential proposed the structures, r²SCAN+rVV10 converged them, and any other method is a single point on those. This sort of step hasn't been checked against measurements on surfaces. RPBE has no dispersion term, so can put a state that dispersion binds, as it does a large adsorbed molecule, far too high. The methods' agreement is therefore also counted without it. A search with twice the effort and another seed led DFT to a highest saddle or a product over 0.1 eV lower in 8 of 28 repeated cases (by up to 1.19 eV), and to another sort of outcome in 3. On bare oxides alone, it found a lower one in 4 of 7. Products in which the halogen has also taken the site of one of the surface's O weren't sought, so the series leave out the few that turned up. "], "members": [{"member": "amorphous SiO₂ with 1.4 free OH per nm²", "note": "O* + SOBr₂ → O–SOBr* + Br*. S goes to a bridging O of the same Si atom. The reacting Si is in a strained three-membered ring, so it's probably more reactive than most of a silica surface. It's on the prepared surface, which can rebuild to a lower form. Its own record lists a doubt. It counts from the gas bound at another site.", "r²SCAN+rVV10": 1.72, "HSE06-D3(BJ)": 1.9, "rev-vdW-DF2": 1.66, "RPBE": 1.79, "ωB97M-V": 2.08}, {"member": "bare MgO(100)", "note": "O* + SOBr₂ → O–SOBr* + Br*. S goes to a bridging O that isn't bonded to that Mg atom. The ligand lands beside the reacting atom.", "r²SCAN+rVV10": 0.62, "HSE06-D3(BJ)": 0.56, "rev-vdW-DF2": 0.62, "RPBE": 0.48, "ωB97M-V": 0.42}, {"member": "bare bixbyite In₂O₃(111)", "note": "No reliable value was found."}, {"member": "bare wurtzite ZnO(10-10)", "note": "O* + SOBr₂ → O–SOBr* + Br*. S goes to a bridging O that isn't bonded to that Zn atom. The S–O bond forms before the path's start. Any barrier on the way into that adduct is unknown. Other bonds have also changed by the path's end. Another bond has changed by its saddle, so its barrier may be partly another reaction's. Other bonds changed too, so its value isn't this step's."}, {"member": "bare α-MoO₃(010)", "note": "O* + SOBr₂ → O–SOBr* + Br*. S goes to a terminal O that isn't bonded to that Mo atom. The S–O bond forms before the path's start. A rough scan in DFT found no higher saddle on the way into that adduct. No path was converged up to one of its minima, so a higher saddle may lie there. HSE06-D3(BJ) is less sure here. Its own record lists a doubt.", "r²SCAN+rVV10": 1.63, "HSE06-D3(BJ)": 1.65, "rev-vdW-DF2": 1.61, "RPBE": 2.16}], "agreement": {"margin": 0.03, "all methods but RPBE": {"on_each_member's_sign": {"agree": 3, "disagree": 0}, "on_each_pair's_order": {"agree": 3, "disagree": 0}}, "all methods": {"on_each_member's_sign": {"agree": 3, "disagree": 0}, "on_each_pair's_order": {"agree": 2, "disagree": 1}}, "HSE06-D3(BJ) against r²SCAN+rVV10": {"on_each_member's_sign": {"agree": 3, "disagree": 0}, "on_each_pair's_order": {"agree": 3, "disagree": 0}, "mean_difference": 0.0467, "mean_absolute_difference_as_percent_of_the_mean_size": 6.5, "mean_absolute_difference_in_changes_between_members_as_percent_of_their_mean_size": 21.8}, "rev-vdW-DF2 against r²SCAN+rVV10": {"on_each_member's_sign": {"agree": 3, "disagree": 0}, "on_each_pair's_order": {"agree": 3, "disagree": 0}, "mean_difference": -0.0267, "mean_absolute_difference_as_percent_of_the_mean_size": 2.0, "mean_absolute_difference_in_changes_between_members_as_percent_of_their_mean_size": 5.5}, "ωB97M-V against r²SCAN+rVV10": {"on_each_member's_sign": {"agree": 2, "disagree": 0}, "on_each_pair's_order": {"agree": 1, "disagree": 0}, "mean_difference": 0.08, "mean_absolute_difference_as_percent_of_the_mean_size": 23.9, "mean_absolute_difference_in_changes_between_members_as_percent_of_their_mean_size": 50.9}, "RPBE against r²SCAN+rVV10": {"on_each_member's_sign": {"agree": 3, "disagree": 0}, "on_each_pair's_order": {"agree": 2, "disagree": 1}, "mean_difference": 0.153, "mean_absolute_difference_as_percent_of_the_mean_size": 18.6, "mean_absolute_difference_in_changes_between_members_as_percent_of_their_mean_size": 60.9}}}, {"quantity": "the largest rise on the whole way from the reactants to the products, any desorption included, in eV", "methods_and_checks": ["A model of a step in thermal atomic layer etching. Materials and reagents are varied systematically, so this pair needn't be a known or workable etch. A star marks what is bound to the surface. Each gas is the one written molecule, though some would condense or form dimers, as those of Al and Ga do strongly. Plane-wave PAW DFT on slabs in the DFT code, with no zero-point terms. A learned potential proposed the structures, r²SCAN+rVV10 converged them, and any other method is a single point on those. This sort of step hasn't been checked against measurements on surfaces. RPBE has no dispersion term, so can put a state that dispersion binds, as it does a large adsorbed molecule, far too high. The methods' agreement is therefore also counted without it. A search with twice the effort and another seed led DFT to a highest saddle or a product over 0.1 eV lower in 8 of 28 repeated cases (by up to 1.19 eV), and to another sort of outcome in 3. On bare oxides alone, it found a lower one in 4 of 7. Products in which the halogen has also taken the site of one of the surface's O weren't sought, so the series leave out the few that turned up. "], "members": [{"member": "amorphous SiO₂ with 1.4 free OH per nm²", "note": "O* + SOBr₂ → O–SOBr* + Br*. S goes to a bridging O of the same Si atom. The reacting Si is in a strained three-membered ring, so it's probably more reactive than most of a silica surface. It's on the prepared surface, which can rebuild to a lower form. Its own record lists a doubt. It counts from the gas bound at another site.", "r²SCAN+rVV10": 1.72, "HSE06-D3(BJ)": 1.9, "rev-vdW-DF2": 1.66, "RPBE": 2.05, "ωB97M-V": 2.08}, {"member": "bare MgO(100)", "note": "O* + SOBr₂ → O–SOBr* + Br*. S goes to a bridging O that isn't bonded to that Mg atom. The ligand lands beside the reacting atom.", "r²SCAN+rVV10": 0.62, "HSE06-D3(BJ)": 0.56, "rev-vdW-DF2": 0.62, "RPBE": 0.48, "ωB97M-V": 0.42}, {"member": "bare bixbyite In₂O₃(111)", "note": "No reliable value was found."}, {"member": "bare wurtzite ZnO(10-10)", "note": "O* + SOBr₂ → O–SOBr* + Br*. S goes to a bridging O that isn't bonded to that Zn atom. The S–O bond forms before the path's start. Any barrier on the way into that adduct is unknown. Other bonds have also changed by the path's end. Another bond has changed by its saddle, so its barrier may be partly another reaction's. Other bonds changed too, so its value isn't this step's."}, {"member": "bare α-MoO₃(010)", "note": "O* + SOBr₂ → O–SOBr* + Br*. S goes to a terminal O that isn't bonded to that Mo atom. The S–O bond forms before the path's start. A rough scan in DFT found no higher saddle on the way into that adduct. No path was converged up to one of its minima, so a higher saddle may lie there. HSE06-D3(BJ) is less sure here. Its own record lists a doubt.", "r²SCAN+rVV10": 1.63, "HSE06-D3(BJ)": 1.65, "rev-vdW-DF2": 1.61, "RPBE": 2.51}], "agreement": {"margin": 0.03, "all methods but RPBE": {"on_each_member's_sign": {"agree": 3, "disagree": 0}, "on_each_pair's_order": {"agree": 3, "disagree": 0}}, "all methods": {"on_each_member's_sign": {"agree": 3, "disagree": 0}, "on_each_pair's_order": {"agree": 2, "disagree": 1}}, "HSE06-D3(BJ) against r²SCAN+rVV10": {"on_each_member's_sign": {"agree": 3, "disagree": 0}, "on_each_pair's_order": {"agree": 3, "disagree": 0}, "mean_difference": 0.0467, "mean_absolute_difference_as_percent_of_the_mean_size": 6.5, "mean_absolute_difference_in_changes_between_members_as_percent_of_their_mean_size": 21.8}, "rev-vdW-DF2 against r²SCAN+rVV10": {"on_each_member's_sign": {"agree": 3, "disagree": 0}, "on_each_pair's_order": {"agree": 3, "disagree": 0}, "mean_difference": -0.0267, "mean_absolute_difference_as_percent_of_the_mean_size": 2.0, "mean_absolute_difference_in_changes_between_members_as_percent_of_their_mean_size": 5.5}, "ωB97M-V against r²SCAN+rVV10": {"on_each_member's_sign": {"agree": 2, "disagree": 0}, "on_each_pair's_order": {"agree": 1, "disagree": 0}, "mean_difference": 0.08, "mean_absolute_difference_as_percent_of_the_mean_size": 23.9, "mean_absolute_difference_in_changes_between_members_as_percent_of_their_mean_size": 50.9}, "RPBE against r²SCAN+rVV10": {"on_each_member's_sign": {"agree": 3, "disagree": 0}, "on_each_pair's_order": {"agree": 2, "disagree": 1}, "mean_difference": 0.357, "mean_absolute_difference_as_percent_of_the_mean_size": 34.0, "mean_absolute_difference_in_changes_between_members_as_percent_of_their_mean_size": 92.7}}}, {"quantity": "the saddle's energy from the gas, in eV", "methods_and_checks": ["A model of a step in thermal atomic layer etching. Materials and reagents are varied systematically, so this pair needn't be a known or workable etch. A star marks what is bound to the surface. Each gas is the one written molecule, though some would condense or form dimers, as those of Al and Ga do strongly. Plane-wave PAW DFT on slabs in the DFT code, with no zero-point terms. A learned potential proposed the structures, r²SCAN+rVV10 converged them, and any other method is a single point on those. This sort of step hasn't been checked against measurements on surfaces. RPBE has no dispersion term, so can put a state that dispersion binds, as it does a large adsorbed molecule, far too high. The methods' agreement is therefore also counted without it. A search with twice the effort and another seed led DFT to a highest saddle or a product over 0.1 eV lower in 8 of 28 repeated cases (by up to 1.19 eV), and to another sort of outcome in 3. On bare oxides alone, it found a lower one in 4 of 7. Products in which the halogen has also taken the site of one of the surface's O weren't sought, so the series leave out the few that turned up. "], "members": [{"member": "amorphous SiO₂ with 1.4 free OH per nm²", "note": "O* + SOBr₂ → O–SOBr* + Br*. S goes to a bridging O of the same Si atom. The reacting Si is in a strained three-membered ring, so it's probably more reactive than most of a silica surface. It's on the prepared surface, which can rebuild to a lower form. Its own record lists a doubt.", "r²SCAN+rVV10": 0.92, "HSE06-D3(BJ)": 0.99, "rev-vdW-DF2": 0.96, "RPBE": 2.05, "ωB97M-V": 1.14}, {"member": "bare MgO(100)", "note": "O* + SOBr₂ → O–SOBr* + Br*. S goes to a bridging O that isn't bonded to that Mg atom. The ligand lands beside the reacting atom.", "r²SCAN+rVV10": -0.65, "HSE06-D3(BJ)": -0.78, "rev-vdW-DF2": -0.53, "RPBE": 0.26, "ωB97M-V": -0.31}, {"member": "bare bixbyite In₂O₃(111)", "note": "No reliable value was found."}, {"member": "bare wurtzite ZnO(10-10)", "note": "O* + SOBr₂ → O–SOBr* + Br*. S goes to a bridging O that isn't bonded to that Zn atom. The S–O bond forms before the path's start. Any barrier on the way into that adduct is unknown. Other bonds have also changed by the path's end. Another bond has changed by its saddle, so its barrier may be partly another reaction's. Its own record lists a doubt. Its path starts with one bond already parted, for which no saddle was located.", "r²SCAN+rVV10": -3.11, "HSE06-D3(BJ)": -3.3, "rev-vdW-DF2": -2.69, "RPBE": -1.81, "ωB97M-V": -3.33}, {"member": "bare α-MoO₃(010)", "note": "O* + SOBr₂ → O–SOBr* + Br*. S goes to a terminal O that isn't bonded to that Mo atom. The S–O bond forms before the path's start. A rough scan in DFT found no higher saddle on the way into that adduct. No path was converged up to one of its minima, so a higher saddle may lie there. HSE06-D3(BJ) is less sure here. Its own record lists a doubt.", "r²SCAN+rVV10": 1.21, "HSE06-D3(BJ)": 1.2, "rev-vdW-DF2": 1.31, "RPBE": 2.51}], "agreement": {"margin": 0.03, "all methods but RPBE": {"on_each_member's_sign": {"agree": 4, "disagree": 0}, "on_each_pair's_order": {"agree": 6, "disagree": 0}}, "all methods": {"on_each_member's_sign": {"agree": 3, "disagree": 1}, "on_each_pair's_order": {"agree": 6, "disagree": 0}}, "HSE06-D3(BJ) against r²SCAN+rVV10": {"on_each_member's_sign": {"agree": 4, "disagree": 0}, "on_each_pair's_order": {"agree": 6, "disagree": 0}, "mean_difference": -0.065, "mean_absolute_difference_as_percent_of_the_mean_size": 6.8, "mean_absolute_difference_in_changes_between_members_as_percent_of_their_mean_size": 6.2}, "rev-vdW-DF2 against r²SCAN+rVV10": {"on_each_member's_sign": {"agree": 4, "disagree": 0}, "on_each_pair's_order": {"agree": 6, "disagree": 0}, "mean_difference": 0.17, "mean_absolute_difference_as_percent_of_the_mean_size": 11.5, "mean_absolute_difference_in_changes_between_members_as_percent_of_their_mean_size": 8.0}, "ωB97M-V against r²SCAN+rVV10": {"on_each_member's_sign": {"agree": 3, "disagree": 0}, "on_each_pair's_order": {"agree": 3, "disagree": 0}, "mean_difference": 0.113, "mean_absolute_difference_as_percent_of_the_mean_size": 16.7, "mean_absolute_difference_in_changes_between_members_as_percent_of_their_mean_size": 13.9}, "RPBE against r²SCAN+rVV10": {"on_each_member's_sign": {"agree": 3, "disagree": 1}, "on_each_pair's_order": {"agree": 6, "disagree": 0}, "mean_difference": 1.16, "mean_absolute_difference_as_percent_of_the_mean_size": 78.8, "mean_absolute_difference_in_changes_between_members_as_percent_of_their_mean_size": 9.2}}}, {"quantity": "the adsorption energy, in eV", "methods_and_checks": ["A model of a step in thermal atomic layer etching. Materials and reagents are varied systematically, so this pair needn't be a known or workable etch. A star marks what is bound to the surface. Each gas is the one written molecule, though some would condense or form dimers, as those of Al and Ga do strongly. Plane-wave PAW DFT on slabs in the DFT code, with no zero-point terms. A learned potential proposed the structures, r²SCAN+rVV10 converged them, and any other method is a single point on those. This sort of step hasn't been checked against measurements on surfaces. RPBE has no dispersion term, so can put a state that dispersion binds, as it does a large adsorbed molecule, far too high. The methods' agreement is therefore also counted without it. A search with twice the effort and another seed led DFT to a highest saddle or a product over 0.1 eV lower in 8 of 28 repeated cases (by up to 1.19 eV), and to another sort of outcome in 3. On bare oxides alone, it found a lower one in 4 of 7. Products in which the halogen has also taken the site of one of the surface's O weren't sought, so the series leave out the few that turned up. "], "members": [{"member": "amorphous SiO₂ with 1.4 free OH per nm²", "note": "O* + SOBr₂ → O–SOBr* + Br*. The reacting Si is in a strained three-membered ring, so it's probably more reactive than most of a silica surface. It's on the prepared surface, which can rebuild to a lower form. Its own record lists a doubt.", "r²SCAN+rVV10": -0.8, "HSE06-D3(BJ)": -0.92, "rev-vdW-DF2": -0.7, "RPBE": 0.26, "ωB97M-V": -0.94}, {"member": "bare MgO(100)", "note": "O* + SOBr₂ → O–SOBr* + Br*. The gas is bound as an adduct, by its S to the surface's O. The ligand lands beside the reacting atom.", "r²SCAN+rVV10": -1.81, "HSE06-D3(BJ)": -2.15, "rev-vdW-DF2": -1.45, "RPBE": -0.59, "ωB97M-V": -1.79}, {"member": "bare bixbyite In₂O₃(111)", "note": "O* + SOBr₂ → O–SOBr* + Br*. Its own record lists a doubt.", "r²SCAN+rVV10": -1.15, "HSE06-D3(BJ)": -1.15, "rev-vdW-DF2": -0.9, "RPBE": -0.01}, {"member": "bare α-MoO₃(010)", "note": "O* + SOBr₂ → O–SOBr* + Br*. HSE06-D3(BJ) is less sure here. Its own record lists a doubt.", "r²SCAN+rVV10": -0.42, "HSE06-D3(BJ)": -0.45, "rev-vdW-DF2": -0.3, "RPBE": 0.35}], "agreement": {"margin": 0.03, "all methods but RPBE": {"on_each_member's_sign": {"agree": 4, "disagree": 0}, "on_each_pair's_order": {"agree": 6, "disagree": 0}}, "all methods": {"on_each_member's_sign": {"agree": 1, "disagree": 2, "too_close_to_tell": 1}, "on_each_pair's_order": {"agree": 6, "disagree": 0}}, "HSE06-D3(BJ) against r²SCAN+rVV10": {"on_each_member's_sign": {"agree": 4, "disagree": 0}, "on_each_pair's_order": {"agree": 6, "disagree": 0}, "mean_difference": -0.122, "mean_absolute_difference_as_percent_of_the_mean_size": 11.7, "mean_absolute_difference_in_changes_between_members_as_percent_of_their_mean_size": 24.6}, "rev-vdW-DF2 against r²SCAN+rVV10": {"on_each_member's_sign": {"agree": 4, "disagree": 0}, "on_each_pair's_order": {"agree": 6, "disagree": 0}, "mean_difference": 0.208, "mean_absolute_difference_as_percent_of_the_mean_size": 19.9, "mean_absolute_difference_in_changes_between_members_as_percent_of_their_mean_size": 20.1}, "ωB97M-V against r²SCAN+rVV10": {"on_each_member's_sign": {"agree": 2, "disagree": 0}, "on_each_pair's_order": {"agree": 1, "disagree": 0}, "mean_difference": -0.06, "mean_absolute_difference_as_percent_of_the_mean_size": 6.1, "mean_absolute_difference_in_changes_between_members_as_percent_of_their_mean_size": 15.8}, "RPBE against r²SCAN+rVV10": {"on_each_member's_sign": {"agree": 1, "disagree": 2, "too_close_to_tell": 1}, "on_each_pair's_order": {"agree": 6, "disagree": 0}, "mean_difference": 1.05, "mean_absolute_difference_as_percent_of_the_mean_size": 100.2, "mean_absolute_difference_in_changes_between_members_as_percent_of_their_mean_size": 31.6}}}, {"quantity": "the reaction energy, in eV", "methods_and_checks": ["A model of a step in thermal atomic layer etching. Materials and reagents are varied systematically, so this pair needn't be a known or workable etch. A star marks what is bound to the surface. Each gas is the one written molecule, though some would condense or form dimers, as those of Al and Ga do strongly. Plane-wave PAW DFT on slabs in the DFT code, with no zero-point terms. A learned potential proposed the structures, r²SCAN+rVV10 converged them, and any other method is a single point on those. This sort of step hasn't been checked against measurements on surfaces. RPBE has no dispersion term, so can put a state that dispersion binds, as it does a large adsorbed molecule, far too high. The methods' agreement is therefore also counted without it. A search with twice the effort and another seed led DFT to a highest saddle or a product over 0.1 eV lower in 8 of 28 repeated cases (by up to 1.19 eV), and to another sort of outcome in 3. On bare oxides alone, it found a lower one in 4 of 7. Products in which the halogen has also taken the site of one of the surface's O weren't sought, so the series leave out the few that turned up. "], "members": [{"member": "amorphous SiO₂ with 1.4 free OH per nm²", "note": "O* + SOBr₂ → O–SOBr* + Br*. The reacting Si is in a strained three-membered ring, so it's probably more reactive than most of a silica surface. It's on the prepared surface, which can rebuild to a lower form. It's to the product of this one path. Its own record lists a doubt.", "r²SCAN+rVV10": -1.08, "HSE06-D3(BJ)": -1.22, "rev-vdW-DF2": -0.7, "RPBE": 0.28, "ωB97M-V": -1.22}, {"member": "bare MgO(100)", "note": "O* + SOBr₂ → O–SOBr* + Br*. The ligand lands beside the reacting atom.", "r²SCAN+rVV10": -1.44, "HSE06-D3(BJ)": -1.82, "rev-vdW-DF2": -1.07, "RPBE": -0.23, "ωB97M-V": -1.61}, {"member": "bare bixbyite In₂O₃(111)", "note": "No reliable value was found."}, {"member": "bare wurtzite ZnO(10-10)", "note": "O* + SOBr₂ → O–SOBr* + Br*. It's to the lowest product that was found, and not the path's own. Its own record lists a doubt.", "r²SCAN+rVV10": -3.19, "HSE06-D3(BJ)": -3.36, "rev-vdW-DF2": -2.72, "RPBE": -1.8, "ωB97M-V": -3.4}, {"member": "bare α-MoO₃(010)", "note": "O* + SOBr₂ → O–SOBr* + Br*. HSE06-D3(BJ) is less sure here. It's to the lowest product that was found, and not the path's own. In that product the ligand is mainly on another metal atom than the reacting one. Its own record lists a doubt.", "r²SCAN+rVV10": 0.64, "HSE06-D3(BJ)": 0.61, "rev-vdW-DF2": 0.81, "RPBE": 1.91}], "agreement": {"margin": 0.03, "all methods but RPBE": {"on_each_member's_sign": {"agree": 4, "disagree": 0}, "on_each_pair's_order": {"agree": 6, "disagree": 0}}, "all methods": {"on_each_member's_sign": {"agree": 3, "disagree": 1}, "on_each_pair's_order": {"agree": 6, "disagree": 0}}, "HSE06-D3(BJ) against r²SCAN+rVV10": {"on_each_member's_sign": {"agree": 4, "disagree": 0}, "on_each_pair's_order": {"agree": 6, "disagree": 0}, "mean_difference": -0.18, "mean_absolute_difference_as_percent_of_the_mean_size": 11.3, "mean_absolute_difference_in_changes_between_members_as_percent_of_their_mean_size": 9.1}, "rev-vdW-DF2 against r²SCAN+rVV10": {"on_each_member's_sign": {"agree": 4, "disagree": 0}, "on_each_pair's_order": {"agree": 6, "disagree": 0}, "mean_difference": 0.347, "mean_absolute_difference_as_percent_of_the_mean_size": 21.9, "mean_absolute_difference_in_changes_between_members_as_percent_of_their_mean_size": 7.7}, "ωB97M-V against r²SCAN+rVV10": {"on_each_member's_sign": {"agree": 3, "disagree": 0}, "on_each_pair's_order": {"agree": 3, "disagree": 0}, "mean_difference": -0.173, "mean_absolute_difference_as_percent_of_the_mean_size": 9.1, "mean_absolute_difference_in_changes_between_members_as_percent_of_their_mean_size": 3.3}, "RPBE against r²SCAN+rVV10": {"on_each_member's_sign": {"agree": 3, "disagree": 1}, "on_each_pair's_order": {"agree": 6, "disagree": 0}, "mean_difference": 1.31, "mean_absolute_difference_as_percent_of_the_mean_size": 82.4, "mean_absolute_difference_in_changes_between_members_as_percent_of_their_mean_size": 5.3}}}]}